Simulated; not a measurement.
{"series": "Light impurities in TiAl, at Ti vacancies", "what_changes": "the guest", "about": "These values are gathered from the members' own records, and the series may have further members that aren't given here. A pair of members is compared in the methods that have both. The methods disagree on it if two put it in opposite orders, each by more than any stated margin, and it's otherwise too close to tell if one is within that margin. Signs are counted likewise. A percentage is null where the mean size is within the margin. Agreement between methods doesn't show that they're right.", "quantities": [{"quantity": "the static solution energy from the guest's element, with the removed atom going to its own pure element, in eV", "methods_and_checks": ["Calculated in VASP, in an ideal crystal, at r²SCAN's structures, which began from learned potentials' searches. The other methods are single points. We found no sound measurement for this sort of guest and host, so these values are unchecked."], "members": [{"member": "H", "note": "The guest's element is taken as H₂ gas. Its own record lists a doubt.", "r²SCAN": 1.73, "r²SCAN+rVV10": 1.76, "PBEsol": 1.5, "RPBE": 1.68}, {"member": "He", "note": "The guest's element is taken as He gas. Its own record lists a doubt.", "r²SCAN": 3.18, "r²SCAN+rVV10": 3.22, "PBEsol": 3.0, "RPBE": 2.97}, {"member": "B", "note": "The guest's element is taken as α-rhombohedral B. Its own record lists a doubt.", "r²SCAN": 1.92, "r²SCAN+rVV10": 1.9, "PBEsol": 1.67, "RPBE": 1.74}, {"member": "C", "note": "The guest's element is taken as diamond, which is not its standard state. The guest is hardly bound, or repelled, at the places tried near that vacancy, and one further off may bind it more. Its own record lists a doubt.", "r²SCAN": 1.69, "r²SCAN+rVV10": 1.76, "PBEsol": 1.7, "RPBE": 1.53}, {"member": "N", "note": "The guest's element is taken as N₂ gas. The guest is hardly bound, or repelled, at the places tried near that vacancy, and one further off may bind it more. Its own record lists a doubt.", "r²SCAN": -0.26, "r²SCAN+rVV10": -0.33, "PBEsol": -0.46, "RPBE": 0.11}, {"member": "O", "note": "The guest's element is taken as O₂ gas. Its own record lists a doubt.", "r²SCAN": -2.09, "r²SCAN+rVV10": -2.14, "PBEsol": -2.19, "RPBE": -1.68}, {"member": "F", "note": "The guest's element is taken as F₂ gas. That vacancy isn't a plain one: with the guest a host atom takes another element's site. Its own record lists a doubt.", "r²SCAN": -1.05, "r²SCAN+rVV10": -1.09, "PBEsol": -1.07, "RPBE": -0.72}, {"member": "P", "note": "The guest's element is taken as P₂ gas, which is not its standard state. That vacancy isn't a plain one: with the guest a host atom takes another element's site. Its own record lists a doubt.", "r²SCAN": -1.32, "r²SCAN+rVV10": -1.54, "PBEsol": -1.79, "RPBE": -0.98}, {"member": "S", "note": "The guest's element is taken as S₂ gas, which is not its standard state. Its own record lists a doubt.", "r²SCAN": -0.31, "r²SCAN+rVV10": -0.51, "PBEsol": -0.97, "RPBE": -0.16}, {"member": "Cl", "note": "The guest's element is taken as Cl₂ gas. That vacancy isn't a plain one: with the guest a host atom takes another element's site. Its own record lists a doubt.", "r²SCAN": 1.57, "r²SCAN+rVV10": 1.41, "PBEsol": 1.07, "RPBE": 1.68}, {"member": "Ar", "note": "The guest's element is taken as Ar gas. Its own record lists a doubt.", "r²SCAN": 6.4, "r²SCAN+rVV10": 6.26, "PBEsol": 5.81, "RPBE": 6.26}, {"member": "Br", "note": "The guest's element is taken as Br₂ gas, which is not its standard state. Its own record lists a doubt.", "r²SCAN": 2.32, "r²SCAN+rVV10": 2.11, "PBEsol": 1.67, "RPBE": 2.38}, {"member": "I", "note": "The guest's element is taken as I₂ gas, which is not its standard state. In the lowest interstitial at least one of the host's atoms has left its own site, which may take a high barrier. The values assume that such an atom stays near, though it may go off altogether and leave the guest with a vacancy. That vacancy isn't a plain one: with the guest a host atom takes another element's site. Its own record lists a doubt.", "r²SCAN": 2.64, "r²SCAN+rVV10": 2.37, "PBEsol": 1.94, "RPBE": 2.79}], "agreement": {"margin": 0.03, "all methods": {"on_each_member's_sign": {"agree": 12, "disagree": 1}, "on_each_pair's_order": {"agree": 72, "disagree": 2, "too_close_to_tell": 4}}, "r²SCAN+rVV10 against r²SCAN": {"on_each_member's_sign": {"agree": 13, "disagree": 0}, "on_each_pair's_order": {"agree": 77, "disagree": 0, "too_close_to_tell": 1}, "mean_difference": -0.0954, "mean_absolute_difference_as_percent_of_the_mean_size": 5.7, "mean_absolute_difference_in_changes_between_members_as_percent_of_their_mean_size": 5.1}, "PBEsol against r²SCAN": {"on_each_member's_sign": {"agree": 13, "disagree": 0}, "on_each_pair's_order": {"agree": 74, "disagree": 1, "too_close_to_tell": 3}, "mean_difference": -0.349, "mean_absolute_difference_as_percent_of_the_mean_size": 17.2, "mean_absolute_difference_in_changes_between_members_as_percent_of_their_mean_size": 11.7}, "RPBE against r²SCAN": {"on_each_member's_sign": {"agree": 12, "disagree": 1}, "on_each_pair's_order": {"agree": 76, "disagree": 1, "too_close_to_tell": 1}, "mean_difference": 0.0908, "mean_absolute_difference_as_percent_of_the_mean_size": 10.0, "mean_absolute_difference_in_changes_between_members_as_percent_of_their_mean_size": 10.3}}}, {"quantity": "the static binding energy of an interstitial guest to the vacancy, positive where they attract, in eV", "methods_and_checks": ["Calculated in VASP, in an ideal crystal, at r²SCAN's structures, which began from learned potentials' searches. The other methods are single points. We found no sound measurement for this sort of guest and host, so these values are unchecked."], "members": [{"member": "H", "note": "Its own record lists a doubt.", "r²SCAN": 0.23, "r²SCAN+rVV10": 0.23, "PBEsol": 0.2, "RPBE": 0.21}, {"member": "He", "note": "Its own record lists a doubt.", "r²SCAN": 2.43, "r²SCAN+rVV10": 2.45, "PBEsol": 2.26, "RPBE": 2.38}, {"member": "B", "note": "Its own record lists a doubt.", "r²SCAN": 0.23, "r²SCAN+rVV10": 0.33, "PBEsol": 0.35, "RPBE": 0.13}, {"member": "C", "note": "The guest is hardly bound, or repelled, at the places tried near that vacancy, and one further off may bind it more. Its own record lists a doubt.", "r²SCAN": -0.38, "r²SCAN+rVV10": -0.38, "PBEsol": -0.48, "RPBE": -0.39}, {"member": "N", "note": "The guest is hardly bound, or repelled, at the places tried near that vacancy, and one further off may bind it more. Its own record lists a doubt.", "r²SCAN": 0.04, "r²SCAN+rVV10": 0.03, "PBEsol": -0.09, "RPBE": 0.02}, {"member": "O", "note": "Its own record lists a doubt.", "r²SCAN": 0.5, "r²SCAN+rVV10": 0.5, "PBEsol": 0.43, "RPBE": 0.45}, {"member": "F", "note": "That vacancy isn't a plain one: with the guest a host atom takes another element's site. Its own record lists a doubt.", "r²SCAN": 1.06, "r²SCAN+rVV10": 1.08, "PBEsol": 1.14, "RPBE": 1.09}, {"member": "P", "note": "That vacancy isn't a plain one: with the guest a host atom takes another element's site. Its own record lists a doubt.", "r²SCAN": 3.37, "r²SCAN+rVV10": 3.49, "PBEsol": 3.31, "RPBE": 2.95}, {"member": "S", "note": "Its own record lists a doubt.", "r²SCAN": 2.2, "r²SCAN+rVV10": 2.3, "PBEsol": 2.24, "RPBE": 2.04}, {"member": "Cl", "note": "That vacancy isn't a plain one: with the guest a host atom takes another element's site. Its own record lists a doubt.", "r²SCAN": 2.58, "r²SCAN+rVV10": 2.64, "PBEsol": 2.48, "RPBE": 2.43}, {"member": "Ar", "note": "Its own record lists a doubt.", "r²SCAN": 4.2, "r²SCAN+rVV10": 4.24, "PBEsol": 3.88, "RPBE": 4.14}, {"member": "Br", "note": "Its own record lists a doubt.", "r²SCAN": 3.69, "r²SCAN+rVV10": 3.79, "PBEsol": 3.52, "RPBE": 3.38}, {"member": "I", "note": "In the lowest interstitial at least one of the host's atoms has left its own site, which may take a high barrier. The values assume that such an atom stays near, though it may go off altogether and leave the guest with a vacancy. That vacancy isn't a plain one: with the guest a host atom takes another element's site. Its own record lists a doubt.", "r²SCAN": 5.77, "r²SCAN+rVV10": 5.88, "PBEsol": 5.55, "RPBE": 5.21}], "agreement": {"margin": 0.03, "all methods": {"on_each_member's_sign": {"agree": 12, "disagree": 1}, "on_each_pair's_order": {"agree": 76, "disagree": 1, "too_close_to_tell": 1}}, "r²SCAN+rVV10 against r²SCAN": {"on_each_member's_sign": {"agree": 12, "disagree": 0, "too_close_to_tell": 1}, "on_each_pair's_order": {"agree": 77, "disagree": 0, "too_close_to_tell": 1}, "mean_difference": 0.0508, "mean_absolute_difference_as_percent_of_the_mean_size": 2.5, "mean_absolute_difference_in_changes_between_members_as_percent_of_their_mean_size": 2.6}, "PBEsol against r²SCAN": {"on_each_member's_sign": {"agree": 12, "disagree": 1}, "on_each_pair's_order": {"agree": 76, "disagree": 0, "too_close_to_tell": 2}, "mean_difference": -0.0869, "mean_absolute_difference_as_percent_of_the_mean_size": 6.0, "mean_absolute_difference_in_changes_between_members_as_percent_of_their_mean_size": 6.4}, "RPBE against r²SCAN": {"on_each_member's_sign": {"agree": 12, "disagree": 0, "too_close_to_tell": 1}, "on_each_pair's_order": {"agree": 77, "disagree": 0, "too_close_to_tell": 1}, "mean_difference": -0.145, "mean_absolute_difference_as_percent_of_the_mean_size": 7.3, "mean_absolute_difference_in_changes_between_members_as_percent_of_their_mean_size": 8.6}}}]}